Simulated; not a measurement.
{"material": "Pmmn Ag₃Sn(001) on R-3m RbHoSe₂(10-14)", "family": "metals on semiconductors and insulators", "design": {"substrate": "RbHoSe2", "film": "Ag3Sn", "fit": 1}, "method": "One abrupt interface between two stoichiometric slabs in vacuum, at 0 K, with the film strained to the substrate. Indices are on the axes of each space group's standard setting. Each crystal was relaxed beforehand in r²SCAN+rVV10 in VASP. The learned potential PET-MAD ranked its faces and endings, and with D3 chose the arrangement, and but for magnetic metals and some other magnets set the film's thinning and inner displacements and each slab's far face, which DFT holds as they are. r²SCAN+rVV10 in our DFT code (PAW, 480 eV, dipole correction) relaxed up to 6 Å on each side of the interface, and the same atoms of each slab alone, for up to three pairs of endings. The values are those of the pair with the highest work of separation less the cost of its two cuts, which is the potential's less what the bare slabs gain in DFT. Band edges are those of the unstrained bulk crystals in HSE06, plus any spin–orbit shift from r²SCAN in VASP, lined up by the atoms' potentials in each slab's middle, and followed to the interface along any field there.", "check_against_measurements": {"summary": "The barriers were compared with published measurements on 249 pairs, whatever face was measured and with a pair's two barriers related by its measured gap, and were 0.45 eV off for electrons and 0.53 for holes (root mean square), with the largest misses on wide gaps. Their differences between two substrates under one metal beat predicting none, though for electrons only narrowly without the gaps of over 5 eV, but those between two metals on one substrate didn't: they were 0.44 eV off against 0.38, though 70% of those measured at 0.2 eV or more had the right sign. The works were compared with those of 62 pairs, mostly from liquid drops on ceramics or glass and then raised by 28% (the median by which the solid metals' calculated surface energies exceed their liquids' measured surface tensions), and were 0.76 J/m² too high on average, most of all on nitrides, SiC and diamond, and their differences were worse than predicting none (1.04 against 0.54 J/m²). The dipole is unchecked. Where two metals' barriers were calculated to differ by 0.65 eV or more, the measured difference was typically a third of that, so a ranking of metals is the calculation's, and may not hold in real contacts. The 25 electron barriers that were calculated at 0.6 eV or less, with 1.5 eV or more for holes, were 0.5 eV too low on average. About a fifth of the library was added after this comparison: most of its magnets, ordered alloys and semimetals, every crystal of over 24 atoms, and those with Pr, Nd or a noble gas. Eleven electron barriers with those metals, seven of them Cr's, were then 0.77 eV off, or 0.43 without Cr on BN, which was 2.2 eV too low. Three more were stopped unfinished.", "properties": {"electron barrier": {"bar": "missed, with an error in a change of substrate of 0.63 eV, against a bar of 0.40 and 1.31 for predicting no change", "least_change_taken_as_resolved": "0.65 eV"}, "hole barrier": {"bar": "missed, with an error in a change of substrate of 0.80 eV, against a bar of 0.40 and 1.71 for predicting no change", "least_change_taken_as_resolved": "0.8 eV"}}, "failed": {"a barrier's change between two metals on one substrate": "an error of 0.44 eV, against a bar of 0.40 and 0.38 for predicting no change", "work of separation": "an error in a change of 1.04 J/m², against a bar of 0.45 and 0.54 for predicting no change"}}, "known_limit": "Against measurements of liquid metals on crystals with a gap, this method's works of separation did worse than predicting no change. They are those of ideal, clean faces, and can be many times the measured ones, above all on diamond, SiC and nitrides. Where our DFT code holds a lanthanide's 4f shell in the core, it uses pslibrary's PAW files with an added f projector. That projector was set by agreement with VASP, so a repeat in VASP isn't wholly independent.", "warnings": ["The 4f electrons of Ho are held in the core, as for a trivalent atom, by pslibrary's PAW files with an added f projector that was set by agreement with VASP.", "Nothing tests how far the two crystals would react in time, or whether this interface could be grown. Other faces, endings or oxygen contents can give very different values."], "substrate": {"formula": "RbHoSe2", "space_group": "R-3m", "lattice_lengths_A": [4.176, 4.176, 23.696], "face": "(10-14)", "cells_in_the_ending": 1, "outer_planes_before_relaxing": "RbHoSe, Se at 0.4 Å", "on_the_relaxed_bare_face": "each element's outermost atom lies at a depth of 0.0 Å for Rb, 0.0 Å for Se and 0.5 Å for Ho", "hse06_gap_eV": 2.56, "r2scan_rvv10_gap_without_spin_orbit_coupling_eV": 2.26, "spin_orbit_coupling_included": true, "bare_ionisation_energy_eV": 4.82, "bare_electron_affinity_eV": 2.26}, "film": {"formula": "Ag3Sn", "space_group": "Pmmn", "lattice_lengths_A": [4.764, 6.022, 5.165], "face": "(001)", "cells_in_the_ending": 1, "outer_planes_before_relaxing": "AgSn, Ag₂ at 0.9 Å, Ag₂ at 2.6 Å", "on_the_relaxed_bare_face": "each element's outermost atom lies at a depth of 0.0 Å for Sn and 0.3 Å for Ag", "note": "The lattice lengths are the unstrained crystal's, and the bare levels the strained film's.", "bare_work_function_eV": 4.37}, "fit": "4 cells of Ag₃Sn(001) on 3 of RbHoSe₂(10-14), with [100] along [20-2-1], in 115.9 Å² and 168 atoms; the film is strained by +4.0% and −2.9% in the plane and −0.8% along its normal", "values": {"electron_barrier_eV": 0.91, "hole_barrier_eV": 1.65, "work_of_separation_J_per_m2": 0.65, "shortest_distance_across_A": 2.72, "interface_dipole_eV": 1.2}, "standard_errors": {}, "definitions": {"electron_barrier_eV": "The substrate's conduction edge less the Fermi level.", "hole_barrier_eV": "The Fermi level less the substrate's valence edge.", "work_of_separation_J_per_m2": "The energy to part the interface into two relaxed slabs, with the film still strained.", "shortest_distance_across_A": "The shortest distance between an atom of the substrate and one of the film.", "interface_dipole_eV": "How far joining raises the film's levels against the substrate's, from where a common vacuum level puts them."}, "search": ["the learned potential PET-MAD, with D3's dispersion, relaxed 32 placings, and has a work of separation of 0.66 J/m² for this one", "RbHoSe₂ ends, before relaxing and in one cell of its face, in RbHoSe, Se at 0.4 Å", "Ag₃Sn ends, before relaxing and in one cell of its face, in AgSn, Ag₂ at 0.9 Å, Ag₂ at 2.6 Å", "the potential has no spin, and was given Y in place of Ho"], "other_endings": [], "bonding": "shortest distance across 2.72 Å (Sn–Se, the film's atom first); contacts within 1.17 times their covalent radii and 0.7 Å of both atoms' shortest: Sn–Se 1.7 per nm² at 2.72–2.89 Å, Ag–Se 1.7 per nm² at 2.77–2.78 Å, Ag–Ho 5.2 per nm² at 3.41–3.72 Å, Ag–Rb 5.2 per nm² at 3.48–3.82 Å, Sn–Ho 1.7 per nm² at 3.58–3.78 Å, Sn–Rb 1.7 per nm² at 3.65–3.72 Å", "structure": {"cell_A": [[0.0, 9.254, 0.0], [-12.529, 0.0, 0.0], [0.0, 0.0, 46.08]], "symbols": "Se Rb Ho Se Se Rb Ho Se Se Rb Ho Se Se Rb Ho Se Se Rb Ho Se Se Rb Ho Se Se Rb Ho Se Se Rb Ho Se Se Rb Ho Se Se Rb Ho Se Se Rb Ho Se Se Rb Ho Se Se Rb Ho Se Se Rb Ho Se Se Rb Ho Se Se Rb Ho Se Se Rb Ho Se Se Rb Ho Se Sn Ag Ag Ag Ag Ag Ag Sn Sn Ag Ag Ag Ag Ag Ag Sn Sn Ag Ag Ag Ag Ag Ag Sn Sn Ag Ag Ag Ag Ag Ag Sn Sn Ag Ag Ag Ag Ag Ag Sn Sn Ag Ag Ag Ag Ag Ag Sn Sn Ag Ag Ag Ag Ag Ag Sn Sn Ag Ag Ag Ag Ag Ag Sn Sn Ag Ag Ag Ag Ag Ag Sn Sn Ag Ag Ag Ag Ag Ag Sn Sn Ag Ag Ag Ag Ag Ag Sn Sn Ag Ag Ag Ag Ag Ag Sn", "substrate_atoms": 72, "positions_from_the_learned_potential_A": [[-4.17, 2.47, 7.0], [-6.26, 8.98, 6.99], [-6.27, 4.28, 7.49], [-8.35, 6.29, 7.45], [-6.27, 4.35, 10.24], [-8.35, 1.65, 10.31], [-8.35, 6.36, 10.33], [-6.27, 8.29, 10.54], [-4.18, 6.27, 13.24], [-6.26, 3.6, 13.46], [-6.26, 8.23, 13.46], [-8.35, 0.93, 13.68], [-6.26, 8.16, 16.33], [-8.35, 5.49, 16.55], [-8.35, 0.86, 16.55], [-6.26, 2.81, 16.77], [-4.18, 0.76, 19.45], [-6.27, 7.34, 19.66], [-6.26, 2.74, 19.67], [-8.36, 4.68, 19.88], [-6.3, 2.66, 22.56], [-8.34, 0.02, 22.8], [-4.17, 4.61, 22.88], [-6.31, 6.55, 22.92], [-12.53, 2.47, 7.0], [-2.08, 8.98, 6.99], [-2.09, 4.28, 7.49], [-4.18, 6.29, 7.45], [-2.09, 4.35, 10.24], [-4.18, 1.65, 10.31], [-4.18, 6.36, 10.33], [-2.09, 8.29, 10.54], [-0.0, 6.27, 13.24], [-2.09, 3.6, 13.46], [-2.09, 8.23, 13.46], [-4.18, 0.93, 13.68], [-2.09, 8.16, 16.33], [-4.18, 5.49, 16.55], [-4.18, 0.86, 16.55], [-2.09, 2.81, 16.77], [-0.0, 0.76, 19.44], [-2.08, 7.34, 19.66], [-2.08, 2.73, 19.68], [-4.17, 4.68, 19.97], [-2.05, 2.66, 22.56], [-4.17, 9.25, 22.79], [-0.02, 4.62, 22.76], [-2.03, 6.55, 22.92], [-8.35, 2.47, 7.0], [-10.44, 8.98, 6.99], [-10.44, 4.28, 7.49], [-0.0, 6.29, 7.45], [-10.44, 4.35, 10.24], [-12.53, 1.65, 10.31], [-0.0, 6.36, 10.33], [-10.44, 8.29, 10.54], [-8.35, 6.27, 13.24], [-10.44, 3.6, 13.46], [-10.44, 8.23, 13.46], [-12.53, 0.93, 13.68], [-10.44, 8.16, 16.33], [-12.53, 5.49, 16.55], [-12.53, 0.86, 16.55], [-10.44, 2.81, 16.77], [-8.35, 0.76, 19.44], [-10.42, 7.37, 19.55], [-10.44, 2.72, 19.63], [-12.52, 4.69, 19.88], [-10.44, 2.67, 22.46], [-0.0, 0.02, 22.79], [-8.33, 4.62, 22.76], [-10.44, 6.58, 22.67], [-1.03, 4.66, 39.09], [-10.42, 4.65, 38.83], [-12.04, 2.34, 38.25], [-8.8, 2.34, 38.24], [-12.04, 4.65, 36.47], [-8.82, 4.65, 36.47], [-1.03, 2.33, 35.7], [-10.42, 2.33, 35.69], [-1.03, 4.65, 33.9], [-10.42, 4.65, 33.9], [-11.99, 2.34, 33.08], [-8.86, 2.33, 33.08], [-11.99, 4.65, 31.38], [-8.86, 4.65, 31.38], [-1.03, 2.33, 30.56], [-10.42, 2.33, 30.56], [-0.97, 4.64, 28.77], [-10.43, 4.65, 28.76], [-11.95, 2.34, 28.0], [-8.9, 2.34, 28.0], [-11.95, 4.65, 26.15], [-8.9, 4.64, 26.15], [-1.02, 2.39, 25.5], [-10.43, 2.35, 25.39], [-7.3, 4.66, 39.09], [-4.16, 4.65, 38.83], [-5.78, 2.34, 38.25], [-2.54, 2.34, 38.24], [-5.77, 4.65, 36.47], [-2.55, 4.65, 36.47], [-7.29, 2.33, 35.7], [-4.16, 2.33, 35.69], [-7.29, 4.65, 33.9], [-4.16, 4.65, 33.9], [-5.73, 2.34, 33.08], [-2.59, 2.33, 33.08], [-5.73, 4.65, 31.38], [-2.59, 4.65, 31.38], [-7.29, 2.33, 30.56], [-4.16, 2.33, 30.56], [-7.34, 4.64, 28.76], [-4.16, 4.67, 28.77], [-5.72, 2.34, 28.02], [-2.59, 2.35, 28.03], [-5.71, 4.66, 26.26], [-2.6, 4.66, 26.26], [-7.3, 2.39, 25.5], [-4.15, 2.35, 25.56], [-1.03, 0.03, 39.09], [-10.42, 0.02, 38.83], [-12.04, 6.97, 38.25], [-8.8, 6.97, 38.24], [-12.04, 0.02, 36.47], [-8.82, 0.02, 36.47], [-1.03, 6.96, 35.7], [-10.42, 6.96, 35.69], [-1.03, 0.02, 33.9], [-10.42, 0.02, 33.9], [-11.99, 6.96, 33.08], [-8.86, 6.96, 33.08], [-11.99, 0.02, 31.38], [-8.86, 0.02, 31.38], [-1.03, 6.96, 30.56], [-10.42, 6.96, 30.56], [-0.98, 0.03, 28.78], [-10.43, 0.02, 28.79], [-11.96, 6.95, 27.95], [-8.88, 6.95, 27.98], [-11.95, 0.02, 26.24], [-8.9, 0.02, 26.24], [-1.02, 6.94, 25.47], [-10.42, 6.94, 25.36], [-7.3, 0.03, 39.09], [-4.16, 0.02, 38.83], [-5.78, 6.97, 38.25], [-2.54, 6.97, 38.24], [-5.77, 0.02, 36.47], [-2.55, 0.02, 36.47], [-7.29, 6.96, 35.7], [-4.16, 6.96, 35.69], [-7.29, 0.02, 33.9], [-4.16, 0.02, 33.9], [-5.73, 6.96, 33.08], [-2.59, 6.96, 33.08], [-5.73, 0.02, 31.38], [-2.59, 0.02, 31.38], [-7.29, 6.96, 30.56], [-4.16, 6.96, 30.56], [-7.34, 0.04, 28.78], [-4.16, 0.01, 28.77], [-5.8, 6.97, 28.05], [-2.52, 6.97, 28.05], [-5.8, 0.05, 26.27], [-2.52, 0.05, 26.27], [-7.3, 6.94, 25.48], [-4.16, 7.01, 25.71]], "relaxed_positions_A": [[-4.17, 2.47, 7.0], [-6.26, 8.98, 6.99], [-6.27, 4.28, 7.49], [-8.35, 6.29, 7.45], [-6.27, 4.35, 10.24], [-8.35, 1.65, 10.31], [-8.35, 6.36, 10.33], [-6.27, 8.29, 10.54], [-4.18, 6.27, 13.24], [-6.26, 3.6, 13.46], [-6.26, 8.23, 13.46], [-8.35, 0.93, 13.68], [-6.26, 8.16, 16.33], [-8.35, 5.49, 16.55], [-8.35, 0.86, 16.55], [-6.26, 2.81, 16.77], [-4.17, 0.78, 19.42], [-6.27, 7.36, 19.65], [-6.26, 2.73, 19.66], [-8.36, 4.67, 19.88], [-6.29, 2.67, 22.53], [-8.34, 0.02, 22.77], [-4.17, 4.61, 22.82], [-6.3, 6.53, 22.9], [-12.53, 2.47, 7.0], [-2.08, 8.98, 6.99], [-2.09, 4.28, 7.49], [-4.18, 6.29, 7.45], [-2.09, 4.35, 10.24], [-4.18, 1.65, 10.31], [-4.18, 6.36, 10.33], [-2.09, 8.29, 10.54], [0.0, 6.27, 13.24], [-2.09, 3.6, 13.46], [-2.09, 8.23, 13.46], [-4.18, 0.93, 13.68], [-2.09, 8.16, 16.33], [-4.18, 5.49, 16.55], [-4.18, 0.86, 16.55], [-2.09, 2.81, 16.77], [0.0, 0.78, 19.41], [-2.08, 7.36, 19.65], [-2.09, 2.73, 19.66], [-4.17, 4.68, 19.95], [-2.05, 2.67, 22.53], [-4.17, 9.26, 22.77], [-0.02, 4.62, 22.74], [-2.04, 6.53, 22.91], [-8.35, 2.47, 7.0], [-10.44, 8.98, 6.99], [-10.44, 4.28, 7.49], [-0.0, 6.29, 7.45], [-10.44, 4.35, 10.24], [-12.53, 1.65, 10.31], [-0.0, 6.36, 10.33], [-10.44, 8.29, 10.54], [-8.35, 6.27, 13.24], [-10.44, 3.6, 13.46], [-10.44, 8.23, 13.46], [-12.53, 0.93, 13.68], [-10.44, 8.16, 16.33], [-12.53, 5.49, 16.55], [-12.53, 0.86, 16.55], [-10.44, 2.81, 16.77], [-8.35, 0.78, 19.41], [-10.44, 7.37, 19.53], [-10.44, 2.73, 19.6], [-12.52, 4.67, 19.88], [-10.44, 2.67, 22.45], [-0.0, 0.02, 22.77], [-8.32, 4.62, 22.73], [-10.44, 6.56, 22.65], [-1.03, 4.66, 39.06], [-10.42, 4.65, 38.79], [-12.05, 2.34, 38.21], [-8.81, 2.34, 38.21], [-12.04, 4.65, 36.43], [-8.82, 4.65, 36.43], [-1.03, 2.33, 35.67], [-10.43, 2.33, 35.65], [-1.03, 4.65, 33.87], [-10.43, 4.65, 33.86], [-11.99, 2.34, 33.05], [-8.86, 2.33, 33.04], [-11.99, 4.65, 31.34], [-8.86, 4.65, 31.34], [-1.03, 2.33, 30.53], [-10.42, 2.33, 30.52], [-0.98, 4.64, 28.67], [-10.42, 4.65, 28.72], [-11.93, 2.35, 27.94], [-8.92, 2.35, 27.93], [-11.96, 4.63, 26.1], [-8.9, 4.63, 26.1], [-1.03, 2.38, 25.46], [-10.43, 2.34, 25.32], [-7.3, 4.66, 39.06], [-4.16, 4.65, 38.79], [-5.78, 2.34, 38.21], [-2.54, 2.34, 38.21], [-5.77, 4.65, 36.43], [-2.55, 4.65, 36.43], [-7.29, 2.33, 35.67], [-4.16, 2.33, 35.65], [-7.29, 4.65, 33.87], [-4.16, 4.65, 33.86], [-5.73, 2.34, 33.05], [-2.59, 2.33, 33.04], [-5.73, 4.65, 31.34], [-2.6, 4.65, 31.34], [-7.29, 2.33, 30.53], [-4.16, 2.33, 30.52], [-7.34, 4.64, 28.67], [-4.16, 4.68, 28.73], [-5.75, 2.34, 27.98], [-2.57, 2.34, 27.98], [-5.69, 4.66, 26.21], [-2.63, 4.66, 26.21], [-7.29, 2.38, 25.46], [-4.16, 2.33, 25.59], [-1.03, 0.03, 39.06], [-10.42, 0.02, 38.79], [-12.05, 6.97, 38.21], [-8.81, 6.97, 38.21], [-12.04, 0.02, 36.43], [-8.82, 0.02, 36.43], [-1.03, 6.96, 35.67], [-10.43, 6.96, 35.65], [-1.03, 0.02, 33.87], [-10.43, 0.02, 33.86], [-11.99, 6.96, 33.05], [-8.86, 6.96, 33.04], [-11.99, 0.02, 31.34], [-8.86, 0.02, 31.34], [-1.03, 6.96, 30.53], [-10.42, 6.96, 30.52], [-0.95, 0.04, 28.7], [-10.42, 0.01, 28.75], [-11.94, 6.94, 27.91], [-8.9, 6.94, 27.91], [-11.93, 0.03, 26.2], [-8.92, 0.03, 26.2], [-1.0, 6.92, 25.45], [-10.43, 6.95, 25.34], [-7.3, 0.03, 39.06], [-4.16, 0.02, 38.79], [-5.78, 6.97, 38.21], [-2.54, 6.97, 38.21], [-5.77, 0.02, 36.43], [-2.55, 0.02, 36.43], [-7.29, 6.96, 35.67], [-4.16, 6.96, 35.65], [-7.29, 0.02, 33.87], [-4.16, 0.02, 33.86], [-5.73, 6.96, 33.05], [-2.59, 6.96, 33.04], [-5.73, 0.02, 31.34], [-2.6, 0.02, 31.34], [-7.29, 6.96, 30.53], [-4.16, 6.96, 30.52], [-7.37, 0.04, 28.7], [-4.16, -0.0, 28.73], [-5.84, 6.97, 28.0], [-2.48, 6.97, 28.0], [-5.79, 0.04, 26.22], [-2.53, 0.04, 26.22], [-7.33, 6.92, 25.45], [-4.16, 7.01, 25.73]], "largest_force_eV_per_A": 0.024}, "run_times": ["structure search with the learned potential PET-MAD and D3 (168 atoms): 135 s on 16 vCPUs (Intel Xeon).", "r²SCAN+rVV10 potentials and edges of a bulk crystal in our DFT code (4 atoms): 6 s on 16 vCPUs (AMD EPYC).", "HSE06 band edges of a bulk crystal in our DFT code (4 atoms): 20 s on 16 vCPUs (AMD EPYC).", "r²SCAN+rVV10 relaxation of a slab in our DFT code, 3 runs (72 to 168 atoms): 173 to 801 s each on 16 vCPUs (AMD EPYC, Intel Xeon).", "r²SCAN+rVV10 single point of a slab in our DFT code (168 atoms): 585 s on 60 vCPUs (AMD EPYC).", "r²SCAN+rVV10 single point of a slab in our DFT code, 2 runs (72 to 96 atoms): 127 to 568 s each on 16 vCPUs (Intel Xeon)."]}